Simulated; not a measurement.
{"material": "amorphous Si₇₂Ta₂₈ oxynitride with 8% N", "family": "silicate, aluminate and oxynitride glasses", "design": {"Al": 0, "Mg": 0, "Sr": 0, "La": 0, "Y": 0, "Sc": 0, "Ta": 28, "Ti": 0, "nitrogen": 8}, "nominal_atomic_percent": {"Si": 23.55, "Ta": 9.16, "O": 61.91, "N": 5.38}, "method": "One small cell of this glass, which a learned potential quenched from the melt. r²SCAN in the DFT code relaxed the atoms without spin, in a cell whose volume the potential had set, and HSE06 was run on the result. A gap lies between a cell's highest filled and lowest empty levels at Γ, so tail and defect states count. The formation energy is from the elements' crystals and O₂ and N₂ molecules, with no correction. The quench is many orders of magnitude faster than any real melt's, and the glass has no hydrogen or pores, so a deposited film may be denser or lighter. This composition may crystallise, unmix or lose nitrogen when it is really melted.", "check_against_measurements": "None of these values has been checked against measurements.", "atoms_in_the_cell": {"N": 5, "O": 50, "Si": 20, "Ta": 7}, "shows_crystalline_order": false, "formation_energy_ev_per_atom": -2.71, "r2scan_gap_ev": 3.438, "hse06_gap_ev": 4.438, "relaxation": {"converged": true, "steps": 7, "energy_change_ev": -0.215, "largest_force_left_ev_per_angstrom": 0.037}, "structure_from_the_learned_potential": {"cubic_cell_side_angstrom": 10.826, "positions_angstrom": {"N": [[3.536, 9.865, 7.922], [6.074, 0.723, 1.711], [4.441, 10.468, 10.467], [2.748, 3.719, 8.175], [0.561, 1.141, 1.31]], "O": [[10.381, 4.269, 3.983], [5.266, 6.137, 7.673], [1.303, 8.096, 0.853], [7.427, 7.291, 4.818], [7.961, 3.374, 3.485], [5.503, 8.333, 8.953], [6.626, 4.525, 9.172], [10.583, 2.184, 5.668], [0.372, 3.193, 10.104], [3.456, 10.288, 5.168], [6.421, 4.036, 6.441], [3.893, 1.536, 6.85], [8.354, 9.685, 2.522], [8.844, 1.235, 10.403], [2.701, 6.178, 7.188], [7.869, 6.066, 7.372], [9.666, 9.754, 0.277], [4.576, 9.411, 2.051], [8.441, 1.599, 1.922], [1.555, 8.489, 5.406], [5.54, 2.778, 3.98], [9.737, 8.661, 4.74], [10.757, 10.424, 6.41], [2.346, 3.134, 1.094], [3.239, 0.848, 1.956], [10.258, 7.767, 6.918], [1.461, 4.159, 5.734], [5.128, 2.49, 9.064], [3.968, 4.237, 5.694], [1.714, 5.682, 10.692], [6.635, 10.771, 8.704], [8.265, 5.811, 2.905], [7.731, 9.102, 7.027], [2.784, 1.394, 9.247], [3.415, 7.884, 3.656], [5.792, 10.709, 6.274], [4.173, 8.049, 6.077], [6.896, 9.491, 0.042], [8.379, 0.79, 6.729], [1.698, 10.159, 10.147], [5.903, 7.247, 2.608], [1.508, 2.44, 3.562], [4.126, 4.408, 10.439], [0.2, 9.684, 2.77], [9.359, 0.352, 4.335], [9.653, 3.968, 1.486], [2.902, 7.632, 9.524], [3.675, 7.027, 1.183], [5.898, 5.279, 4.187], [6.245, 3.363, 0.734]], "Si": [[4.164, 10.757, 6.584], [9.605, 9.804, 3.522], [5.449, 4.012, 5.09], [4.408, 7.861, 2.366], [7.13, 10.642, 7.175], [4.546, 0.016, 1.335], [6.518, 5.143, 7.663], [3.086, 10.597, 9.408], [2.716, 4.633, 6.69], [0.607, 3.235, 4.717], [3.703, 2.316, 8.255], [6.87, 6.389, 3.569], [0.105, 8.879, 5.921], [2.417, 7.14, 0.159], [5.799, 9.739, 9.685], [1.945, 1.874, 2.057], [9.764, 0.799, 5.837], [9.106, 4.39, 2.976], [5.543, 3.708, 10.092], [3.13, 8.688, 5.021]], "Ta": [[7.992, 10.73, 0.931], [2.205, 3.967, 10.191], [0.558, 9.891, 0.841], [6.644, 2.434, 2.372], [8.419, 7.549, 6.374], [10.038, 2.327, 0.524], [3.995, 7.573, 7.923]]}}, "structure_relaxed_by_dft": {"cubic_cell_side_angstrom": 10.826, "positions_angstrom": {"N": [[3.536, 9.851, 7.897], [6.066, 0.673, 1.708], [4.435, 10.458, 10.444], [2.745, 3.721, 8.171], [0.54, 1.167, 1.295]], "O": [[10.335, 4.253, 4.018], [5.204, 6.1, 7.761], [1.355, 8.104, 0.891], [7.478, 7.285, 4.818], [7.898, 3.385, 3.474], [5.55, 8.353, 8.897], [6.646, 4.512, 9.201], [10.61, 2.157, 5.668], [0.388, 3.208, 10.093], [3.471, 10.264, 5.146], [6.388, 4.064, 6.474], [3.92, 1.529, 6.828], [8.369, 9.642, 2.54], [8.873, 1.165, 10.442], [2.654, 6.214, 7.209], [7.812, 6.119, 7.393], [9.713, 9.705, 0.324], [4.504, 9.392, 2.048], [8.334, 1.609, 1.908], [1.593, 8.464, 5.432], [5.483, 2.814, 3.995], [9.767, 8.641, 4.74], [10.767, 10.394, 6.401], [2.357, 3.147, 1.074], [3.198, 0.833, 1.906], [10.277, 7.74, 6.906], [1.443, 4.174, 5.745], [5.104, 2.5, 9.058], [3.953, 4.306, 5.706], [1.722, 5.716, 10.665], [6.615, 10.807, 8.657], [8.282, 5.803, 2.904], [7.75, 9.124, 7.002], [2.782, 1.38, 9.212], [3.433, 7.839, 3.675], [5.803, 10.698, 6.23], [4.208, 8.03, 6.088], [6.925, 9.549, 10.814], [8.39, 0.796, 6.704], [1.686, 10.168, 10.136], [5.935, 7.275, 2.62], [1.498, 2.47, 3.542], [4.121, 4.425, 10.424], [0.225, 9.71, 2.778], [9.385, 0.339, 4.323], [9.655, 3.91, 1.522], [2.95, 7.667, 9.562], [3.71, 6.988, 1.197], [5.911, 5.309, 4.209], [6.186, 3.355, 0.754]], "Si": [[4.17, 10.753, 6.559], [9.632, 9.784, 3.529], [5.428, 4.049, 5.109], [4.418, 7.837, 2.383], [7.131, 10.664, 7.142], [4.526, 10.821, 1.318], [6.487, 5.151, 7.705], [3.068, 10.589, 9.385], [2.695, 4.668, 6.71], [0.602, 3.245, 4.723], [3.69, 2.306, 8.229], [6.901, 6.392, 3.571], [0.135, 8.851, 5.917], [2.451, 7.159, 0.179], [5.805, 9.756, 9.646], [1.936, 1.906, 2.038], [9.788, 0.775, 5.826], [9.079, 4.352, 2.984], [5.526, 3.704, 10.089], [3.167, 8.663, 5.032]], "Ta": [[7.982, 10.727, 0.991], [2.212, 4.005, 10.175], [0.586, 9.878, 0.857], [6.578, 2.432, 2.386], [8.435, 7.557, 6.387], [10.055, 2.335, 0.485], [3.989, 7.595, 7.936]]}}, "run_times": ["a learned potential's quench at 7 K/ps in LAMMPS, 4 melts to a run, 4 runs (397 to 401 atoms): 2,988 to 3,151 s each on 4 vCPUs (Intel Xeon).", "a learned potential's quench of 6 small cells in LAMMPS (80 atoms): 145 s on 4 vCPUs (AMD EPYC).", "r²SCAN relaxation, 6 runs (80 to 83 atoms): 34 to 46 s each on 16 vCPUs (AMD EPYC).", "r²SCAN single point, 6 runs (80 to 83 atoms): 5 to 12 s each on 16 vCPUs (AMD EPYC, Intel Xeon).", "HSE06 single point, 6 runs (80 to 83 atoms): 14 to 42 s each on 16 vCPUs (AMD EPYC, Intel Xeon)."]}